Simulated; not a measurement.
{"reaction": "Ru(PhEt) + HI → RuH(PhEt)I", "what": "Oxidative addition in the gas: the metal inserts into the I–H bond of HI.", "abbreviations": {"PhEt": "ethylbenzene, C8H10"}, "about": "One reaction of two uncharged molecules in the gas. The first is a precursor for atomic layer or chemical vapour deposition, a fragment of one or the product of its earlier exchanges, and the other a co-reactant, etchant, by-product or radical that it may meet. Such reactions run where doses overlap, and are only analogues of those on a surface. The reaction was listed by rule, so the same pair may react faster in another way, and its molecules may never have been made. Each is taken as a monomer, though some, such as BH3 and many of Al's, dimerise. Formulas show which atoms are joined, and no multiple bonds.", "method": {"program": "PySCF 2.15.1, in Gaussian basis sets with density fitting. Elements beyond Kr have scalar-relativistic core potentials, and lighter ones no relativity.", "search": "The learned potential OrbMol-v2 searched each molecule's shapes, conformers and spins. It sought the path from random guesses with the bonds half made, and by drawing the free molecules together, and followed each saddle down on both sides. Isomers of one complex are taken to interconvert freely.", "structures": "The lowest few forms of each molecule and the lowest path's saddles were relaxed in ωB97X-D3(BJ), in def2-TZVP with def2-SVP on C and H. So were that path's intermediates, and the reactants' complex and the deepest one where the potential binds them by over 34 kJ/mol, in one whole spin. That functional also gave the harmonic vibrations (by finite differences), the dipoles, the Mayer bond orders and the Hirshfeld charges, whose free atoms are spherical, spin-restricted Hartree–Fock ones. A structure that is marked as repeated is ωB97X-V's instead, as are its vibrations.", "energies": "Single points on those structures in def2-TZVPD, with no counterpoise correction. ωB97M-V is the main method, and each molecule has the spin that is lowest in it. Open shells are unrestricted, and so is a singlet saddle, pair's complex or molecule with a partly filled d shell, where ωB97X-D3(BJ) finds that lower. Those states were tested for stability only in that functional, from which the others start. The d⁰ molecules of Cr, Ru and Os were tested too, unless a doubt says otherwise, but are taken as open shells only where all four functionals prefer that by 8 kJ/mol or more, since exact exchange favours it. Other singlet molecules are restricted and untested. r²SCAN has no exact exchange, and usually puts barriers too low. Spin–orbit coupling is left out, but for the levels of free O, OH and halogen atoms, which are from separate first-order PBE0 runs in our DFT code.", "thermal_terms": "Ideal gases at 1 bar, of rigid rotors with unscaled harmonic vibrations, each in one conformer. The entropy of modes under about 100 cm⁻¹ is damped by Grimme's formula. All the methods share these terms.", "rates": "Transition-state theory from the free reactants over each saddle, with Eckart's tunnelling. That is in series with their meeting, as hard spheres 5 Å across, and with the products' parting, by detailed balance with such a meeting (or for a single product, with its falling apart at kT/h). They're forward rates, in the limit of high pressure, with any complex in a steady state. An error of 10 kJ/mol changes one eightfold at 300 °C. The shared entropies' error can be tenfold too, and isn't in the spread."}, "known_errors": ["Against measurements on small molecules, ωB97M-V missed three of our five marks. Its reaction enthalpies are off by 7 kJ/mol on average (8%) in 27 cases with no transition metal, which passed, and by 20 (24%) in 14 with one, which missed. Its 16 rates of abstraction are off threefold on average, which passed. Its 12 other rates are off twentyfold, and their changes between like cases by 106%, which missed. The worst are its only two of transition metals: Ti(NMe2)4 with NH3 is ten million times too slow, for no known reason, and Fe(CO)4 with H2, which changes spin, 20,000 times too fast. Its 20 activation energies are off by 7 kJ/mol (42%), which missed. In that order CCSD(T), which lacks that Ti case, is off by 6%, 16%, elevenfold, eightfold and 21%. Four more cases have no calculated rate. Nearly all the rates are of silanes and germanes, and none is of Mo, W, Ru, Rh or Ir, nor of an exchange between centres, a silylation, an addition to an oxo or a transfer of O.", "In 47 random cases with a rate, most of them small, a separate search from other random starts gave one over ten times higher in 1 (2%), by 300,000 times, and over ten times lower in 2.", "DFT refines only the potential's lowest saddle for a stage, unless that fails. "], "molecules": {"Ru(PhEt)": {"repeated": "So it was repeated in ωB97X-V, which gave any structure and vibrations here. ", "spin": "triplet", "other_spins_over_it_kJ_mol": {"singlet, as one determinant that mixes spins (⟨S²⟩ is 1.01 in ωB97M-V), so the pure spin's gap can be twice this": {"ωB97M-V": 33.5, "PW6B95-D3(BJ)": 30.1, "PBE0-D3(BJ)": 32.8, "r²SCAN-D4": 36.8}}, "charges_e": ["Ru +0.20"], "dipole_D": 0.59, "symmetry_number": 1}, "HI": {"spin": "singlet", "reacting_bonds": ["I–H 1.61 Å, order 0.99"], "charges_e": ["I -0.06"], "dipole_D": 0.51, "symmetry_number": 1}, "RuH(PhEt)I": {"spin": "singlet", "reacting_bonds": ["Ru–I 2.57 Å, order 0.98", "Ru–H 1.60 Å, order 0.91"], "charges_e": ["Ru +0.28"], "dipole_D": 6.36, "symmetry_number": 1}}, "the_parted_bond_in_the_product": "I–H 2.92 Å, order 0.02", "reaction_enthalpy_at_298_K_kJ_mol": {"ωB97M-V": -261.5, "PW6B95-D3(BJ)": -267.0, "PBE0-D3(BJ)": -269.3, "r²SCAN-D4": -292.0, "range": "30.5 kJ/mol, 11% of their mean size", "signs": "agree"}, "of_which_zero_point_kJ_mol": 15.6, "reaction_entropy_at_298_K_J_mol_K": -161.2, "ωB97M-V_reaction_free_energy_at_1_bar_kJ_mol": {"100 °C": -200.8, "200 °C": -183.9, "300 °C": -166.9, "400 °C": -149.9}, "paths": [{"whole_spin": "singlet", "tries": 88, "path": "The lowest found. A lower one may exist.", "stages": [{"no_barrier": "On the potential the free reactants can fall together into the product with no barrier. ωB97X-D3(BJ) single points at 23 places on that approach, from +42 to -295 kJ/mol over those molecules in their lowest spins, show none over 4 kJ/mol, though one between two of them wouldn't show, and that functional and basis tend to bind more than ωB97M-V does."}]}, {"whole_spin": "triplet", "tries": 208, "path": "The lowest found. A lower one may exist.", "stages": [{"saddle_between": "the reactants' complex and the product, by descents on the potential, whose saddle is like this one", "imaginary_mode_cm-1": "581i", "enthalpy_over_the_free_reactants_at_298_K_kJ_mol": {"ωB97M-V": -61.6, "PW6B95-D3(BJ)": -64.4, "PBE0-D3(BJ)": -69.1, "r²SCAN-D4": -78.5, "range": "16.9 kJ/mol, 25% of their mean size", "signs": "agree"}, "of_which_zero_point_kJ_mol": 2.1, "entropy_at_298_K_J_mol_K": -116.4, "parting": ["I–H 1.63 Å, order 0.90"], "forming": ["Ru–I 2.67 Å, order 0.51", "Ru–H 2.61 Å, order 0.08"], "charge_on_the_first_reactants_atoms_e": -0.12, "spin_on_them": 1.8, "structure_Å": "Ru 0.00 0.00 0.00; C 0.96 -2.87 2.19; H 0.63 -1.94 2.68; H 0.07 -3.35 1.76; H 1.38 -3.54 2.96; C 2.01 -2.55 1.11; H 2.88 -2.07 1.58; H 2.38 -3.50 0.67; C 1.50 -1.67 -0.01; C 2.15 -0.43 -0.30; H 3.01 -0.12 0.29; C 1.67 0.40 -1.36; H 2.17 1.36 -1.56; C 0.55 0.00 -2.13; H 0.18 0.65 -2.93; C -0.10 -1.23 -1.85; H -0.97 -1.54 -2.43; C 0.38 -2.06 -0.80; H -0.13 -3.00 -0.57; I -1.78 0.35 1.96; H -1.43 1.79 1.26"}], "lowest_complexes_found": [{"what": "the reactants' complex", "enthalpy_over_the_free_reactants_at_298_K_kJ_mol": {"ωB97M-V": -71.9, "PW6B95-D3(BJ)": -75.5, "PBE0-D3(BJ)": -81.3, "r²SCAN-D4": -89.7, "range": "17.8 kJ/mol, 22% of their mean size", "signs": "agree"}, "entropy_at_298_K_J_mol_K": -127.4, "parting": ["I–H 1.62 Å, order 0.93"], "forming": ["Ru–I 2.62 Å, order 0.58", "Ru–H 3.52 Å, order 0.03"], "charge_on_the_first_reactants_atoms_e": -0.11, "spin_on_them": 1.88}]}], "rates": {"whole_spin": "singlet", "no_saddle": "The methods enter only by the reaction's free energy, so their agreement says nothing of the rate's error.", "°C": [100, 200, 300, 400], "log10_rate_constant_cm3_per_molecule_and_s": {"hard spheres": [-9.6, -9.6, -9.5, -9.5]}, "ωB97M-V_log10_chance_per_collision": [0.0, 0.0, 0.0, 0.0], "ωB97M-V_limited_at_300_°C_by": "the reactants' meeting, so this is only a ceiling, and the need to line up can make the real rate far lower"}, "doubts": ["A single product has to lose its energy in collisions, so at a reactor's low pressure the rate can be far lower, or the product may fall apart in another way.", "Some of these results are doubtful; see the notes after them."], "notes_on_the_results": {"doubts": ["The rate is the singlet path's, which the reactants in their lowest spins can reach only by a change of spin. That crossing wasn't calculated, and can make it far slower."]}, "run_times": ["search over shapes, conformers and spins, with the learned potential OrbMol-v2, 3 runs (2 to 21 atoms): 7 to 181 s each on 4 vCPUs (AMD EPYC, Intel Xeon).", "ωB97X-D3(BJ) relaxations and vibrations, and single points in four functionals, in PySCF, 2 runs (19 to 21 atoms): 2,548 to 3,535 s each on 16 vCPUs (AMD EPYC, Intel Xeon).", "ωB97X-D3(BJ) relaxations and vibrations, and single points in four functionals, in PySCF (2 atoms): 11 s on 4 vCPUs (AMD EPYC).", "search for a reaction's path, with the learned potential OrbMol-v2, 3 runs (21 atoms): 351 to 629 s each on 16 vCPUs (AMD EPYC, Intel Xeon).", "ωB97X-D3(BJ) single points along a path, in PySCF (21 atoms): 1,712 s on 8 vCPUs (Intel Xeon).", "ωB97X-D3(BJ) saddle search and vibrations, and single points in four functionals, in PySCF (21 atoms): 2,873 s on 8 vCPUs (AMD EPYC).", "ωB97X-D3(BJ) relaxation of a complex, its vibrations, and single points in four functionals, in PySCF (21 atoms): 3,543 s on 8 vCPUs (AMD EPYC).", "ωB97X-V relaxations and vibrations, and single points in four functionals, in PySCF (19 atoms): 1,352 s on 32 vCPUs (AMD EPYC)."]}